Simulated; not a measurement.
{"series": "Wet etching by F⁻, with 2 further water molecules: Si–SiH₃, with OH or SiH₃ on the centre", "what_changes": "the number of SiH₃ groups on the centre", "about": "These values are gathered from the members' own records, and the series may have further members that aren't given here. A pair of members is compared in the methods that have both. The methods disagree on it if two put it in opposite orders, each by more than any stated margin, and it's otherwise too close to tell if one is within that margin. Signs are counted likewise. A percentage is null where the mean size is within the margin. Agreement between methods doesn't show that they're right.", "quantities": [{"quantity": "the free-energy barrier at 25 °C, in kJ/mol, as the largest rise from the separate reactants, their complex or an intermediate", "methods_and_checks": ["Each cluster is a free molecule, whose name gives the bond that breaks after a dash, or as atoms 1 and 2 of its SMILES, and one step's rate isn't a film's etch rate. The functionals' values are def2-TZVPD single points by PySCF 2.15.1, in SMD water unless another continuum is named, on B3LYP-D4's structures, which a learned potential proposed, and with B3LYP-D4's vibrations. Any CCSD(T) is Psi4 1.11's DLPNO, with MP2's correction to the basis limit and ωB97M-V's solvation. The separate reactants are the cluster alone, and the etchant with its waters, each at 1 mol/L but for water, which is pure. Every method's barrier is along the path whose top is the lowest found by ωB97M-V, though it may start from a minimum beside that path, and every method's highest free energy is on that same path, which needn't be the lowest by the other methods. These calculations missed their check against measurements. ωB97M-V's barriers are 13 kJ/mol (17%) off on average for molecules in water, and order 49 of 53 clearly different pairs rightly, but its differences are about as far off as the measured ones are large. Against films' etch rates it's 27 kJ/mol (30%) off for Si, Ge and their compounds, and 44 (54%) too low for metals' oxides. It orders only 24 of 35 clear pairs of films rightly, and wrongly makes nitride faster than silica in dilute HF, and Ge slower than Si in H₂O₂."], "members": [{"member": "Si(OH)₃–SiH₃", "note": "Associative. Its record lists a doubt.", "ωB97M-V": 35.0, "PBE0-D3(BJ)": 43.7, "r²SCAN-D4": 42.6, "LC-ωPBE-D3(BJ)": 59.2, "CCSD(T)": 40.7, "ωB97M-V in C-PCM": 35.6}, {"member": "Si(SiH₃)(OH)₂–SiH₃", "note": "Associative.", "ωB97M-V": 28.5, "PBE0-D3(BJ)": 38.3, "r²SCAN-D4": 35.0, "LC-ωPBE-D3(BJ)": 49.8, "CCSD(T)": 35.7, "ωB97M-V in C-PCM": 27.0}, {"member": "Si(SiH₃)₂(OH)–SiH₃", "note": "Associative.", "ωB97M-V": 44.9, "PBE0-D3(BJ)": 55.5, "r²SCAN-D4": 53.4, "LC-ωPBE-D3(BJ)": 67.5, "CCSD(T)": 54.6, "ωB97M-V in C-PCM": 40.0}], "agreement": {"margin": 4.0, "all methods": {"on_each_member's_sign": {"agree": 3, "disagree": 0}, "on_each_pair's_order": {"agree": 3, "disagree": 0}}, "PBE0-D3(BJ) against ωB97M-V": {"on_each_member's_sign": {"agree": 3, "disagree": 0}, "on_each_pair's_order": {"agree": 3, "disagree": 0}, "mean_difference": 9.7, "mean_absolute_difference_as_percent_of_the_mean_size": 26.8, "mean_absolute_difference_in_changes_between_members_as_percent_of_their_mean_size": 11.6}, "r²SCAN-D4 against ωB97M-V": {"on_each_member's_sign": {"agree": 3, "disagree": 0}, "on_each_pair's_order": {"agree": 3, "disagree": 0}, "mean_difference": 7.53, "mean_absolute_difference_as_percent_of_the_mean_size": 20.8, "mean_absolute_difference_in_changes_between_members_as_percent_of_their_mean_size": 12.2}, "LC-ωPBE-D3(BJ) against ωB97M-V": {"on_each_member's_sign": {"agree": 3, "disagree": 0}, "on_each_pair's_order": {"agree": 3, "disagree": 0}, "mean_difference": 22.7, "mean_absolute_difference_as_percent_of_the_mean_size": 62.8, "mean_absolute_difference_in_changes_between_members_as_percent_of_their_mean_size": 17.7}, "CCSD(T) against ωB97M-V": {"on_each_member's_sign": {"agree": 3, "disagree": 0}, "on_each_pair's_order": {"agree": 3, "disagree": 0}, "mean_difference": 7.53, "mean_absolute_difference_as_percent_of_the_mean_size": 20.8, "mean_absolute_difference_in_changes_between_members_as_percent_of_their_mean_size": 24.4}, "ωB97M-V in C-PCM against ωB97M-V": {"on_each_member's_sign": {"agree": 3, "disagree": 0}, "on_each_pair's_order": {"agree": 3, "disagree": 0}, "mean_difference": -1.93, "mean_absolute_difference_as_percent_of_the_mean_size": 6.5, "mean_absolute_difference_in_changes_between_members_as_percent_of_their_mean_size": 33.5}}}, {"quantity": "the path's highest free energy above the separate reactants at 25 °C, in kJ/mol", "methods_and_checks": ["Each cluster is a free molecule, whose name gives the bond that breaks after a dash, or as atoms 1 and 2 of its SMILES, and one step's rate isn't a film's etch rate. The functionals' values are def2-TZVPD single points by PySCF 2.15.1, in SMD water unless another continuum is named, on B3LYP-D4's structures, which a learned potential proposed, and with B3LYP-D4's vibrations. Any CCSD(T) is Psi4 1.11's DLPNO, with MP2's correction to the basis limit and ωB97M-V's solvation. The separate reactants are the cluster alone, and the etchant with its waters, each at 1 mol/L but for water, which is pure. Every method's barrier is along the path whose top is the lowest found by ωB97M-V, though it may start from a minimum beside that path, and every method's highest free energy is on that same path, which needn't be the lowest by the other methods. These calculations missed their check against measurements. ωB97M-V's barriers are 13 kJ/mol (17%) off on average for molecules in water, and order 49 of 53 clearly different pairs rightly, but its differences are about as far off as the measured ones are large. Against films' etch rates it's 27 kJ/mol (30%) off for Si, Ge and their compounds, and 44 (54%) too low for metals' oxides. It orders only 24 of 35 clear pairs of films rightly, and wrongly makes nitride faster than silica in dilute HF, and Ge slower than Si in H₂O₂."], "members": [{"member": "Si(OH)₃–SiH₃", "ωB97M-V": 35.0, "PBE0-D3(BJ)": 40.4, "r²SCAN-D4": 34.7, "LC-ωPBE-D3(BJ)": 59.2, "CCSD(T)": 40.7, "ωB97M-V in C-PCM": 29.7}, {"member": "Si(SiH₃)(OH)₂–SiH₃", "ωB97M-V": 28.5, "PBE0-D3(BJ)": 36.2, "r²SCAN-D4": 27.7, "LC-ωPBE-D3(BJ)": 49.8, "CCSD(T)": 35.7, "ωB97M-V in C-PCM": 25.3}, {"member": "Si(SiH₃)₂(OH)–SiH₃", "ωB97M-V": 44.9, "PBE0-D3(BJ)": 52.9, "r²SCAN-D4": 48.0, "LC-ωPBE-D3(BJ)": 67.5, "CCSD(T)": 54.6, "ωB97M-V in C-PCM": 40.0}], "agreement": {"margin": 4.0, "all methods": {"on_each_member's_sign": {"agree": 3, "disagree": 0}, "on_each_pair's_order": {"agree": 3, "disagree": 0}}, "PBE0-D3(BJ) against ωB97M-V": {"on_each_member's_sign": {"agree": 3, "disagree": 0}, "on_each_pair's_order": {"agree": 3, "disagree": 0}, "mean_difference": 7.03, "mean_absolute_difference_as_percent_of_the_mean_size": 19.5, "mean_absolute_difference_in_changes_between_members_as_percent_of_their_mean_size": 15.9}, "r²SCAN-D4 against ωB97M-V": {"on_each_member's_sign": {"agree": 3, "disagree": 0}, "on_each_pair's_order": {"agree": 3, "disagree": 0}, "mean_difference": 0.667, "mean_absolute_difference_as_percent_of_the_mean_size": 3.9, "mean_absolute_difference_in_changes_between_members_as_percent_of_their_mean_size": 23.8}, "LC-ωPBE-D3(BJ) against ωB97M-V": {"on_each_member's_sign": {"agree": 3, "disagree": 0}, "on_each_pair's_order": {"agree": 3, "disagree": 0}, "mean_difference": 22.7, "mean_absolute_difference_as_percent_of_the_mean_size": 62.8, "mean_absolute_difference_in_changes_between_members_as_percent_of_their_mean_size": 17.7}, "CCSD(T) against ωB97M-V": {"on_each_member's_sign": {"agree": 3, "disagree": 0}, "on_each_pair's_order": {"agree": 3, "disagree": 0}, "mean_difference": 7.53, "mean_absolute_difference_as_percent_of_the_mean_size": 20.8, "mean_absolute_difference_in_changes_between_members_as_percent_of_their_mean_size": 24.4}, "ωB97M-V in C-PCM against ωB97M-V": {"on_each_member's_sign": {"agree": 3, "disagree": 0}, "on_each_pair's_order": {"agree": 3, "disagree": 0}, "mean_difference": -4.47, "mean_absolute_difference_as_percent_of_the_mean_size": 12.4, "mean_absolute_difference_in_changes_between_members_as_percent_of_their_mean_size": 12.8}}}]}